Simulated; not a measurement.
{"property": "how strain changes a point defect's energies", "host": "β-Si3N4", "formula": "Si3N4", "defect": "N on a site of Si", "symbol": "N_Si", "method": "Plane-wave PAW DFT, in a supercell of 168 sites with one k-point away from Γ, Gaussian smearing of 0.01 eV and no symmetry, at 0 K and without vibrations, dispersion or spin–orbit coupling. Each charge starts from its own lowest site, structure and spin, which a search of many sites, rebonded shapes and random moves had found in r²SCAN and HSE06, without strain. HSE06 relaxed the atoms to 0.005 eV/Å without strain, and to 0.01 at each strain of the series. DD-r²SCAN and r²SCAN each moved the atoms again, without strain. Each method has its own lattice and elastic constants, and its cutoff's middle is 510 eV in HSE06, 570 eV in DD-r²SCAN and 570 eV in r²SCAN. DD-r²SCAN is a dielectric-dependent global hybrid on r²SCAN, whose 24.8% of exact exchange is the inverse of r²SCAN's optical permittivity. Each relaxed cell was searched for lower electronic states, with an open shell's net spin held. A strained one starts from the unstrained structure and magnetic order, so another form may come lower under strain. Dipoles come from the stress less the perfect supercell's, averaged over the defect's own symmetry. Charged formation energies have Kumagai and Oba's correction, with r²SCAN's static permittivity and its slope in the strain. Their dipoles take the band edge's own slope, in place of the program's estimated offset.", "known_error": "Against measurements, and as a share of their mean size, HSE06 missed the volumes of 12 dopants in Si, Ge, GaAs and diamond by 20% on average, the pressure shifts of 16 levels in Si, Ge, GaAs and InP by 19%, and the traceless dipoles of 6 defects in Si and diamond by 26%, with every clear sign right. Most of those levels' shifts are largely the band's own. No other host was checked, and so no oxide or nitride.", "definitions": "Strain and stress are positive in tension. The conventional cell's a lies along x and its b in the plane of x and y, and tensors are listed as xx, yy, zz, yz, xz and xy. The elastic dipole is minus the formation energy's slope in the strain, with the atoms' chemical potentials fixed. The relaxation volume is that energy's slope in the pressure, where 1 Å³ is 6.24 meV/GPa. It's the crystal's change of volume at a fixed number of sites. An atom's listed neighbours are only its nearest, and may leave out bonds that are over about a tenth longer. A charged defect's values depend on where its electrons go, and have the Fermi level tied to the valence band's top unless they name the conduction band. Where a strain splits either edge, dipoles and slopes take its mean, while the series takes the highest valence state and the lowest conduction one. Under biaxial strain the crystal is a film on the named plane with a free face, and under uniaxial stress a bar along the named direction with free sides, both by linear elasticity. Slopes are for the printed orientation under each equivalent plane or direction. The series takes at each sign the one that lowers the energy most, as if the defect could turn. Each charge is oriented and turned by itself, so the difference of two charges' printed slopes needn't be a level's. The values hold only for the printed form and its copies under the host's symmetry. Any form on an unlike site or along an unlike bond wasn't strained, though it can lie close in energy and have slopes of the other sign.", "notes": ["By the search it can also take the charge -5, -3, -2 and +2, at which it wasn't strained.", "All the methods share a supercell and k-point that needn't have the host's symmetry. Where an unpaired electron has nearly equal orbitals to choose from, that can pick one or turn the dipole."], "host_crystal": {"space_group": "P6_3/m", "a_b_c_Å": {"HSE06": [7.598, 7.598, 2.903], "DD-r²SCAN": [7.566, 7.566, 2.892], "r²SCAN": [7.605, 7.605, 2.906]}, "volume_per_atom_Å3": {"HSE06": 10.36, "DD-r²SCAN": 10.24, "r²SCAN": 10.4}, "bulk_modulus_GPa": {"HSE06": 257, "DD-r²SCAN": 269, "r²SCAN": 254}, "elastic_constants_in_HSE06_GPa": {"C11": 439, "C12": 199, "C13": 116, "C33": 571, "C44": 109, "C66": 120}, "band_gap_eV": {"HSE06": 5.78, "DD-r²SCAN": 7.01, "r²SCAN": 4.99}, "gap_under_pressure_meV_per_GPa": {"HSE06": 13.8, "DD-r²SCAN": 14.1, "r²SCAN": 14.4}, "dipole_to_add_per_unit_charge_for_the_conduction_band_in_HSE06_eV": [-4.3, -4.3, 21.1, 0.0, 0.0, 0.0]}, "states": [{"charge": 1, "net_spin_μB": 0, "structure_in_HSE06": {"point_group_within_0.1_Å": "m", "in_words": "One N has 4 N at 1.50 to 1.51 Å, and lies on a site of Si, which in the perfect crystal has 4 neighbours at a mean 1.73 Å.", "nearest_atoms_Å": ["N 0.00 0.00 0.00", "N 1.22 -0.88 0.00", "N -0.03 0.85 -1.25", "N -1.20 -0.92 0.00", "N -0.03 0.85 1.25"]}, "Bader_charges_and_volumes_in_HSE06": "N +0.22 e and 5.7 Å³; the perfect host's N -2.39 e and 15.7 Å³; the perfect host's Si +3.19 e and 3.2 Å³", "elastic_dipole_eV": {"HSE06": [-16.2, -19.2, -19.5, 0.0, 0.0, 0.6], "DD-r²SCAN": [-16.5, -19.6, -19.9, 0.0, 0.0, 0.6], "r²SCAN": [-14.9, -17.5, -17.8, 0.0, 0.0, 0.7]}, "relaxation_volume_Å3": {"HSE06": -11.4, "DD-r²SCAN": -11.1, "r²SCAN": -10.5}, "relaxation_volume_with_the_Fermi_level_at_the_conduction_band_Å3": {"HSE06": -9.2, "DD-r²SCAN": -8.8, "r²SCAN": -8.2}, "slopes_of_the_formation_energy": {"meV_per_%_of_biaxial_strain": {"(0 0 1)": {"HSE06": 275, "DD-r²SCAN": 281, "r²SCAN": 254}}, "meV_per_%_of_strain_under_uniaxial_stress": {"[1 0 0]": {"HSE06": 58, "DD-r²SCAN": 59, "r²SCAN": 54}, "[1 1 0]": {"HSE06": 82, "DD-r²SCAN": 85, "r²SCAN": 74}, "[0 1 0]": {"HSE06": 97, "DD-r²SCAN": 99, "r²SCAN": 91}}}}, {"charge": 0, "net_spin_μB": 1, "structure_in_HSE06": {"point_group_within_0.04_Å": "1", "in_words": "One N has 3 N at 1.41 to 1.44 Å, and lies 0.40 Å from a site of Si, which in the perfect crystal has 4 neighbours at a mean 1.73 Å. The largest moments, in μB, are 0.41 on N and 0.13 on N.", "nearest_atoms_Å": ["N 0.00 0.00 0.00", "N -0.04 -1.39 0.18", "N -1.25 0.66 0.20", "N 0.83 0.52 -1.05"]}, "Bader_charges_and_volumes_in_HSE06": "N +0.14 e and 6.5 Å³", "elastic_dipole_eV": {"HSE06": [-11.5, -15.3, -0.4, 3.1, 5.2, 3.2], "DD-r²SCAN": [-11.9, -15.7, -0.3, 3.1, 5.3, 3.3], "r²SCAN": [-10.5, -14.4, 0.0, 3.1, 5.0, 3.1]}, "relaxation_volume_Å3": {"HSE06": -5.9, "DD-r²SCAN": -5.7, "r²SCAN": -5.4}, "slopes_of_the_formation_energy": {"meV_per_%_of_biaxial_strain": {"(0 0 1)": {"HSE06": 267, "DD-r²SCAN": 274, "r²SCAN": 248}}, "meV_per_%_of_strain_under_uniaxial_stress": {"[1 0 0]": {"HSE06": 50, "DD-r²SCAN": 52, "r²SCAN": 44}, "[1 1 0]": {"HSE06": 51, "DD-r²SCAN": 51, "r²SCAN": 48}, "[0 1 0]": {"HSE06": 130, "DD-r²SCAN": 134, "r²SCAN": 123}}}}, {"charge": -1, "net_spin_μB": 0, "structure_in_HSE06": {"point_group_within_0.1_Å": "1", "in_words": "One N lies between the sites, with 2 N at 1.30 to 1.34 Å. A site of Si, which in the perfect crystal has 4 neighbours at a mean 1.73 Å, is empty, with 4 N at 1.67 to 1.94 Å from its middle. The host's other largest moves are N by 0.43 Å.", "nearest_atoms_Å": ["N -0.55 0.22 0.16", "N 0.11 0.62 1.21", "N -0.89 -1.06 0.01", "N 1.99 -1.32 -0.11", "N 0.69 0.85 -1.77"]}, "Bader_charges_and_volumes_in_HSE06": "N +0.08 e and 9.8 Å³", "elastic_dipole_eV": {"HSE06": [2.4, 3.1, 3.8, -4.3, -5.1, -5.2], "DD-r²SCAN": [2.2, 3.2, 3.7, -4.5, -5.3, -5.3], "r²SCAN": [1.9, 2.7, 2.1, -4.1, -4.7, -5.2]}, "relaxation_volume_Å3": {"HSE06": 1.9, "DD-r²SCAN": 1.8, "r²SCAN": 1.4}, "relaxation_volume_with_the_Fermi_level_at_the_conduction_band_Å3": {"HSE06": -0.3, "DD-r²SCAN": -0.5, "r²SCAN": -0.9}, "slopes_of_the_formation_energy": {"meV_per_%_of_biaxial_strain": {"(0 0 1)": {"HSE06": -40, "DD-r²SCAN": -38, "r²SCAN": -37}}, "meV_per_%_of_strain_under_uniaxial_stress": {"[1 0 0]": {"HSE06": -7, "DD-r²SCAN": -4, "r²SCAN": -5}, "[1 1 0]": {"HSE06": 50, "DD-r²SCAN": 51, "r²SCAN": 50}, "[0 1 0]": {"HSE06": -77, "DD-r²SCAN": -80, "r²SCAN": -77}}}}], "levels": [{"transition": "(+1/0)", "above_the_valence_band_eV": {"HSE06": 1.18, "DD-r²SCAN": 1.65, "r²SCAN": 0.43}, "growth_of_its_distance_from_the_valence_band_meV_per_GPa": {"HSE06": 35, "DD-r²SCAN": 34, "r²SCAN": 32}, "growth_of_its_distance_from_the_conduction_band_meV_per_GPa": {"HSE06": -21, "DD-r²SCAN": -19, "r²SCAN": -18}}, {"transition": "(0/-1)", "above_the_valence_band_eV": {"HSE06": 2.28, "DD-r²SCAN": 2.88, "r²SCAN": 1.5}, "growth_of_its_distance_from_the_valence_band_meV_per_GPa": {"HSE06": 49, "DD-r²SCAN": 47, "r²SCAN": 42}, "growth_of_its_distance_from_the_conduction_band_meV_per_GPa": {"HSE06": -35, "DD-r²SCAN": -33, "r²SCAN": -28}}], "agreement_of_the_methods": "Each of the defect's volumes and slopes has 3 methods. Of the 20 that aren't close to zero, they agree on every sign, and their range is a median 9% of the largest size. They agree on the order of the charges' volumes.", "series_in_HSE06": {"hydrostatic_pressure": {"volume_change_%": [-1.5, 0.0, 1.5], "pressure_GPa": [3.96, 0.0, -3.74], "band_gap_eV": [5.837, 5.784, 5.731], "charge_+1": {"change_in_formation_energy_meV": [-279, 0, 266], "the_same_at_the_conduction_band_meV": [-226, 0, 213], "mean_distance_from_N_to_its_4_nearest_N_Å": [1.499, 1.508, 1.518]}, "charge_0": {"change_in_formation_energy_meV": [-148, 0, 134], "mean_distance_from_N_to_its_3_nearest_N_Å": [1.423, 1.426, 1.429]}, "charge_-1": {"change_in_formation_energy_meV": [34, 0, -58], "mean_distance_from_N_to_its_2_nearest_N_Å": [1.322, 1.32, 1.318]}, "(+1/0)_above_the_valence_band_eV": [1.313, 1.182, 1.05], "(0/-1)_above_the_valence_band_eV": [2.459, 2.276, 2.084]}, "biaxial_strain_on_(0 0 1)": {"strain_%": [-2.0, -1.0, 0.0, 1.0, 2.0], "stress_GPa": [-12.24, -6.02, 0.0, 5.8, 11.34], "volume_change_per_unit_strain": 1.59, "band_gap_eV": [5.433, 5.61, 5.784, 5.918, 5.763], "rise_of_the_valence_top_beyond_its_mean_slope_meV": [2, 1, 0, 1, 4], "charge_+1": {"change_in_formation_energy_meV": [-592, -285, 0, 261, 496], "the_same_at_the_conduction_band_meV": [-942, -459, 0, 395, 475], "mean_distance_from_N_to_its_4_nearest_N_Å": [1.489, 1.498, 1.508, 1.518, 1.53]}, "charge_0": {"change_in_formation_energy_meV": [-578, -278, 0, 255, 486], "mean_distance_from_N_to_its_3_nearest_N_Å": [1.408, 1.417, 1.426, 1.435, 1.441]}, "charge_-1": {"change_in_formation_energy_meV": [6, 22, 0, -59, -158], "mean_distance_from_N_to_its_2_nearest_N_Å": [1.315, 1.317, 1.32, 1.322, 1.323]}, "(+1/0)_above_the_valence_band_eV": [1.195, 1.189, 1.182, 1.176, 1.172], "(0/-1)_above_the_valence_band_eV": [2.86, 2.576, 2.276, 1.962, 1.632]}, "uniaxial_stress_along_[1 0 0]_unless_another_is_named": {"strain_%": [-1.0, 0.0, 1.0], "stress_GPa": [-3.38, 0.0, 3.43], "volume_change_per_unit_strain": 0.46, "band_gap_eV": [5.732, 5.784, 5.831], "charge_+1": {"direction": ["[0 1 0]", null, "[1 0 0]"], "change_in_formation_energy_meV": [-97, 0, 60], "the_same_at_the_conduction_band_meV": [-149, 0, 107], "mean_distance_from_N_to_its_4_nearest_N_Å": [1.506, 1.508, 1.51]}, "charge_0": {"direction": ["[0 1 0]", null, "[1 0 0]"], "change_in_formation_energy_meV": [-129, 0, 46], "mean_distance_from_N_to_its_3_nearest_N_Å": [1.421, 1.426, 1.429]}, "charge_-1": {"direction": ["[1 1 0]", null, "[0 1 0]"], "change_in_formation_energy_meV": [-52, 0, -85], "mean_distance_from_N_to_its_2_nearest_N_Å": [1.319, 1.32, 1.32]}, "(+1/0)_above_the_valence_band_eV": [1.15, 1.182, 1.169], "(0/-1)_above_the_valence_band_eV": [2.354, 2.276, 2.145]}}, "run_times": ["HSE06 relaxation and search for lower states of the perfect supercell, in the DFT code (168 atoms): 25 s on one H200.", "HSE06 relaxation and search for lower states, in the DFT code, 3 runs (168 atoms): 23 to 27 s each on one H200.", "HSE06 relaxations and searches for lower states under strain of the perfect supercell, in the DFT code, 4 runs (168 atoms): 36 to 72 s each on one H200.", "HSE06 relaxations and searches for lower states under strain, in the DFT code, 3 runs (168 atoms): 131 to 136 s each on one H200.", "HSE06 relaxations and searches for lower states under strain of the perfect supercell, in the DFT code (168 atoms): 38 s on one H100.", "DD-r²SCAN relaxation and search for lower states of the perfect supercell, in the DFT code (168 atoms): 33 s on one H100.", "DD-r²SCAN relaxation and search for lower states, in the DFT code, 3 runs (168 atoms): 30 to 35 s each on one H200.", "r²SCAN relaxation and search for lower states of the perfect supercell, in the DFT code (168 atoms): 95 s on 8 vCPUs (AMD EPYC).", "r²SCAN relaxation and search for lower states, in the DFT code, 3 runs (168 atoms): 131 to 347 s each on 8 vCPUs (AMD EPYC)."]}